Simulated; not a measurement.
{"formula": "K2ZnAt4O12·2H2O", "space_group": "C2", "property": "Bader charges", "method": {"name": "r²SCAN, with Bader's analysis of the density", "program": "our DFT code", "known_error": "In our tests on over 100 crystals, our DFT code's and VASP's mean charges of an element differed by 0.01 e in the median, and by about 0.3 e at most, in perchlorates, where our DFT code's match a calculation with all the electrons."}, "notes": ["Sites are numbered by element in the order of the structure's list, and are given only where an element's atoms differ by 0.05 e or more.", "A Bader charge is not an oxidation state: in a salt it's usually smaller, and in an alloy it also counts how the atoms share the space.", "Our own script averages the atoms' charges, and gives any maximum of the density on a bond between two like atoms of a non-metal or metalloid to those atoms.", "The values leave out spin–orbit coupling.", "The remaining notes are on the crystal's structure and ground state.", "Nearly all the compounds of At from which the hull is built are copies of like elements' compounds, so a missing competing phase is likelier than usual.", "Spin–orbit coupling, left out unless a result names it, is strong in At. In our r²SCAN tests it raised four astatides' formation energies by 0.2 eV per At atom, lowered KAtF₄'s by as much, and narrowed the astatides' gaps by up to 0.9 eV.", "The gap in r²SCAN is typically 20 to 30% too narrow, by our tests.", "With spin–orbit coupling a gap in r²SCAN is usually too narrow, so it needn't be nearer the real one than the gap without."], "structure": {"cell": {"a": 13.812, "b": 7.356, "c": 7.96, "beta": 124.89}, "sites": [["K", "2a", 0, 0, 0], ["K", "2a", 0, 0.4806, 0], ["Zn", "2b", 0, 0.9523, 0.5], ["At", "4c", 0.2296, 0.7489, 0.9625], ["At", "4c", 0.25, 0.2475, 0.5124], ["O", "2b", 0, 0.2217, 0.5], ["O", "2b", 0, 0.6795, 0.5], ["O", "4c", 0.1299, 0.9297, 0.4247], ["O", "4c", 0.1314, 0.387, 0.8439], ["O", "4c", 0.14, 0.9764, 0.8235], ["O", "4c", 0.1411, 0.5426, 0.4238], ["O", "4c", 0.1676, 0.7429, 0.1354], ["O", "4c", 0.1825, 0.2377, 0.2145], ["H", "4c", 0.0489, 0.2951, 0.6287], ["H", "4c", 0.0493, 0.6071, 0.4682]], "relaxed_in": "r²SCAN", "starting_structure": "a guess, made by putting other elements into another crystal's structure, with its cell estimated from like compounds, by learned potentials and a fit to DFT's volumes"}, "values": {"mean_charges_e": {"K": 0.86, "Zn": 1.44, "At": 2.72, "O": -1.19, "H": 0.66}, "charges_of_unlike_sites_e": {"O1": -1.31, "O2": -1.31, "O3": -1.15, "O4": -1.13, "O5": -1.17, "O6": -1.17, "O7": -1.2, "O8": -1.2}, "mean_basin_volumes_Å3": {"K": 18.3, "Zn": 9.0, "At": 16.8, "O": 15.3, "H": 1.3}}, "ground_state": {"method": "r²SCAN", "program": "our DFT code", "energy_above_hull_meV_per_atom": 0, "magnetic_order": "none"}, "run_times": {"this_property": ["Our DFT code, r²SCAN single point with Bader charges (25 atoms, 5×5×5 k-mesh): 38 s on 16 vCPUs (Intel Xeon)."]}}